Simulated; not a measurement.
{"formula": "Fr5AuH4", "space_group": "Immm", "property": "band gap", "method": {"name": "HSE06, without phonons or spin–orbit coupling, but for the values that name the coupling", "program": "dft", "known_error": "In our tests on 150 semiconductors to which it gave 1 to 4 eV, HSE06 missed the measured gap by 0.3 eV on average, and was up to about 1 eV too narrow in ionic ones."}, "notes": ["The change that spin–orbit coupling makes to the gap is from HSE06 made self-consistent with it.", "In our tests on 16 gaps under 4 eV, HSE06 with the coupling was 0.2 eV narrower than measured on average, and it can be 1 eV narrower in an ionic crystal.", "Coordinates of k are in the reciprocal axes of the conventional cell.", "The remaining notes are on the crystal's structure and ground state.", "Nearly all the compounds of Fr from which the hull is built are copies of like elements' compounds, so a missing competing phase is likelier than usual."], "structure": {"cell": {"a": 4.598, "b": 6.715, "c": 23.468}, "sites": [["Fr", "2a", 0, 0, 0], ["Fr", "4i", 0, 0, 0.1971], ["Fr", "4i", 0, 0, 0.3841], ["Au", "2d", 0.5, 0, 0.5], ["H", "4j", 0.5, 0, 0.103], ["H", "4j", 0.5, 0, 0.2931]], "relaxed_in": "r²SCAN+rVV10", "starting_structure": "a guess, made by putting other elements into another crystal's structure, with its cell estimated from like compounds, by learned potentials and a fit to DFT's volumes"}, "values": {"band_gap_eV": 2.24, "gap_type": "direct", "valence_top_at": "zone-boundary point k = (0.5, 0.5, 0)", "conduction_bottom_at": "zone-boundary point k = (0.5, 0.5, 0)", "least_direct_gap_eV": 2.24, "band_gap_with_spin_orbit_eV": 2.16, "least_direct_gap_with_spin_orbit_eV": 2.16}, "ground_state": {"method": "r²SCAN+rVV10", "program": "dft", "energy_above_hull_meV_per_atom": 40, "band_gap_eV": 1.73, "band_gap_with_spin_orbit_eV": 1.66, "magnetic_order": "none"}, "run_times": {"this_property": ["HSE06 single point with band energies, 2 runs (10 atoms): 10 s (25 k-points, bands at 5 k-points) and 15 s (15 k-points, bands at 1 k-point) on 16 vCPUs.", "HSE06+SOC single point with band energies (10 atoms, 15 k-points, bands at 1 k-point): 12 min on 32 vCPUs (Intel Xeon).", "Together these used 6.6 vCPU-hours."]}}